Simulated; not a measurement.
{"property": "nucleation of a metal on a surface: a small cluster, flat against heaped", "metal": "Mg", "atoms": 2, "substrate": "TiN(111), with a full layer of O in the places of the next N", "series": ["Mg clusters on TiN(111), with a full layer of O in the places of the next N, by the number of atoms", "Clusters of 2 atoms on TiN(111), with a full layer of O in the places of the next N, by the metal", "Clusters of 2 Mg atoms, by the substrate"], "slab": "The slab was cut from the bulk crystal, with 7 atomic layers, of which 4 are Ti. The lowest 3 are held at the bulk's places. A held layer of O covers its back. Its cell has 108 atoms. The full, ordered layer is an idealised ending.", "method": "Plane-wave PAW DFT, with a dipole correction, a 3×3 k-mesh and 0.15 eV of Gaussian smearing, from which the energies are extrapolated to none. r²SCAN+rVV10 (cutoff 570 eV) chose the structures. RPBE (510 eV) and PBEsol (510 eV) relaxed those again wherever they give a value, with no wider search. All are on r²SCAN+rVV10's lattice. In the DFT code each final energy had a search for lower electronic states with collinear spins, which doesn't try every magnetic order. There is no spin–orbit, zero-point or thermal term, and no vibrations were calculated. The free atom is in each method's lowest state, which needn't be the real atom's.", "search": "The learned potentials PET-MAD-S v1.6.0 and PET-OMat-S v1.0.0 (with D3) and a third one relaxed 350 random, grown and altered starts, and any that split or came within 4.3 Å of its periodic image was dropped. r²SCAN+rVV10 at 450 eV on a 2×2 k-mesh shifted off Γ began to relax 8 of their low structures, and went on with 1, of which 1 had the full settings. A potential also chose some of the relaxations' steps, but every structure here ends on DFT's own forces (at most 0.06 eV/Å, or 0.08 in the other relaxed methods).", "definitions": "A cluster is heaped if an atom sits on top of others, or stands over 1.2 Å above one and clearly further from the slab, so an upright one counts. Any other is called flat, and can be tilted, puckered or even three-dimensional. Either may be a saddle. One under which a bond of the slab has parted counts apart, as reacted. Reactions, alloying and defects weren't searched for. But for their difference, the energies are of the lower of flat and heaped, and a positive binding is a gain.", "known_errors": "This method missed our own marks against measurements. In r²SCAN+rVV10, dimers' binding on metals had a median error of 47% (0.09 eV; always guessing the measured median gives 34%), too strong in 6 of 14, with the right sign in 10 of 11 changes over 0.1 eV. Lone atoms' binding, nearly all on metals, had a median error of 26% (0.53 eV; always guessing the measured median gives 15%), too strong in 21 of 26, with the right sign in 48 of 62 changes over 0.1 eV. Whether the flat cluster of six is the lower gave the observed wetting in 50 of 59 pairs, and wrongly said 'wets' in 9 and 'does not wet' in 0, while guessing that metals alone are wetted gets 50. No nitride, silica or passivated face was among these. A search of twice the effort from another seed, on 25 random pairs of this sort, ended over 0.1 eV lower for 8 of 129 structures and as much higher for 1 (by at most 1.2 eV, or 11% of that one's binding against free atoms). It found 6 forms that the first hadn't, and missed 3. With a denser mesh (and a metal one layer thicker) or a wider sheet, the binding per atom of 12 clusters of four against free atoms moved by at most 0.09 eV (2%). Heaped less flat moved by at most 0.11 eV (10% of its mean size), but for one case whose new search missed the lowest heap, by 2.0 eV.", "energies_eV": {"binding per atom, against lone adatoms": {"r²SCAN+rVV10": -0.21, "RPBE": -0.22, "PBEsol": -0.26}, "binding of the last atom, against a lone adatom": {"r²SCAN+rVV10": -0.41, "RPBE": -0.44, "PBEsol": -0.52}, "energy per atom over the bulk metal": {"r²SCAN+rVV10": -0.74, "RPBE": -0.49, "PBEsol": -0.65}, "binding per atom, against free atoms": {"r²SCAN+rVV10": 2.56, "RPBE": 1.82, "PBEsol": 2.37}}, "agreement_on_the_sign": {"binding per atom, against lone adatoms": "all 3 methods agree"}, "forms_not_found": {"heaped": "The potentials' search gave no heaped structure, so DFT tried none."}, "structures_in_r²SCAN+rVV10": {"surface_cell_ang": [[10.35, 0.0], [-5.17, 8.96]], "flat": {"shape": "a line", "raised_atoms": 0, "distances_between_neighbours_ang": [3.03], "each_atom's_nearest_in_the_slab_ang": ["O 1.99, O 2.00, O 2.05", "O 1.99, O 2.00, O 2.05"], "heights_over_the_clean_slab's_highest_atom_but_H_ang": [1.32, 1.32], "largest_move_of_a_slab_atom_but_H_ang": 0.21, "bader_charge_e": 2.85, "atoms'_Hirshfeld_moments_muB": [0.4, 0.4], "moment_of_the_cell_muB": 0.9, "work_function_eV": 3.83, "binding_within_the_cluster_lifted_off_and_frozen_eV": 0.04, "binding_of_that_frozen_cluster_to_the_slab_eV": 5.08, "distance_to_its_periodic_image_ang": 7.9, "atoms_from_its_middle_ang": ["Mg -1.31 0.76 0.00", "Mg 1.31 -0.76 0.00"], "nearest_slab_atoms_ang": ["O 2.08 -2.18 -1.17", "O -2.93 0.71 -1.17", "O 2.10 0.64 -1.20", "O -0.50 2.13 -1.20", "O -0.41 -0.70 -1.12", "Ti 3.06 -0.78 -2.34", "Ti -2.20 2.26 -2.34", "Ti 0.39 -2.30 -2.34", "Ti -2.19 -0.82 -2.34", "Ti 0.43 0.74 -2.41"]}}, "lone_adatom": {"binding_against_the_free_atom_eV": {"r²SCAN+rVV10": 2.77, "RPBE": 2.04, "PBEsol": 2.63}, "in_r²SCAN+rVV10": {"each_atom's_nearest_in_the_slab_ang": ["O 1.94, O 1.94, O 1.94"], "heights_over_the_clean_slab's_highest_atom_but_H_ang": [1.18], "largest_move_of_a_slab_atom_but_H_ang": 0.17, "bader_charge_e": 1.74, "atoms'_Hirshfeld_moments_muB": [0.0], "moment_of_the_cell_muB": 0.0, "work_function_eV": 3.69}}, "free_atom's_unpaired_electrons": {"r²SCAN+rVV10": 0.0, "RPBE": 0.0, "PBEsol": 0.0}, "bulk_metal_cohesive_energy_eV": {"r²SCAN+rVV10": 1.82, "RPBE": 1.33, "PBEsol": 1.72}, "clean_slab_in_r²SCAN+rVV10": {"work_function_eV": 5.64}, "run_times": ["relaxations with a learned potential, and not DFT, 5 runs (109 to 110 atoms): 1 to 12 s each on one shared H100.", "search for a cluster's structures on the learned potential PET-MAD-S v1.6.0, 2 runs (109 to 110 atoms): 157 to 322 s each on 8 vCPUs (Intel Xeon).", "search for a cluster's structures on the learned potential PET-OMat-S v1.0.0, 2 runs (109 to 110 atoms): 128 to 392 s each on 8 vCPUs (AMD EPYC).", "r²SCAN+rVV10 points of a first look at a cluster, in the DFT code, 8 runs (109 to 110 atoms): 10 to 11 s each on one H100.", "r²SCAN+rVV10 points of a first look at a cluster (first steps chosen on PET-MAD-S v1.6.0, corrected to them), in the DFT code, 3 runs (109 to 110 atoms): 19 to 28 s each on one H100.", "r²SCAN+rVV10 points of a first look at a cluster (first steps chosen on PET-OMat-S v1.0.0, corrected to them), in the DFT code, 3 runs (109 to 110 atoms): 17 to 45 s each on one H100.", "r²SCAN+rVV10 points that relax a cluster, with the search for lower states (first steps chosen on PET-MAD-S v1.6.0, corrected to them), in the DFT code, 2 runs (109 to 110 atoms): 49 to 134 s each on one H100.", "RPBE points that relax a cluster, with the search for lower states (first steps chosen on PET-MAD-S v1.6.0, corrected to them), in the DFT code, 2 runs (109 to 110 atoms): 32 to 74 s each on one H100.", "PBEsol points that relax a cluster, with the search for lower states (first steps chosen on PET-MAD-S v1.6.0, corrected to them), in the DFT code, 2 runs (109 to 110 atoms): 32 to 41 s each on one H100.", "r²SCAN+rVV10 single points of a cluster lifted off its slab, with the search for lower states, in the DFT code (2 atoms): 9 s on one H100.", "r²SCAN+rVV10 relaxation of a clean slab (108 atoms): 559 s on 16 vCPUs (AMD EPYC).", "test of whether clusters break a slab's bonds, on the learned potential PET-MAD-S v1.6.0 (112 atoms): 95 s on 4 vCPUs (Intel Xeon).", "test of whether clusters break a slab's bonds, on the learned potential PET-OMat-S v1.0.0 (112 atoms): 57 s on 4 vCPUs (Intel Xeon).", "drawing of a cluster's random starts, 8 runs (109 to 112 atoms): 2 to 4 s each on 4 vCPUs (AMD EPYC, Intel Xeon).", "RPBE relaxation of a clean slab, 2 runs (108 atoms): 32 to 301 s each on 16 vCPUs (AMD EPYC).", "PBEsol relaxation of a clean slab, 2 runs (108 atoms): 33 to 298 s each on 16 vCPUs (AMD EPYC).", "r²SCAN+rVV10 single point of a clean slab, with the search for lower states, in the DFT code (108 atoms): 525 s on 16 vCPUs (AMD EPYC).", "r²SCAN+rVV10 states of a free atom in the DFT code (1 atoms): 65 s on 8 vCPUs (AMD EPYC).", "r²SCAN+rVV10 relaxation of a bulk metal in the DFT code (2 atoms): 13 s on 8 vCPUs (AMD EPYC).", "RPBE single point of a clean slab, with the search for lower states, in the DFT code (108 atoms): 273 s on 16 vCPUs (AMD EPYC).", "RPBE states of a free atom in the DFT code (1 atoms): 10 s on 8 vCPUs (AMD EPYC).", "RPBE relaxation of a bulk metal in the DFT code (2 atoms): 11 s on 8 vCPUs (AMD EPYC).", "PBEsol single point of a clean slab, with the search for lower states, in the DFT code (108 atoms): 321 s on 16 vCPUs (AMD EPYC).", "PBEsol states of a free atom in the DFT code (1 atoms): 8 s on 8 vCPUs (AMD EPYC).", "PBEsol relaxation of a bulk metal in the DFT code (2 atoms): 9 s on 8 vCPUs (AMD EPYC)."]}